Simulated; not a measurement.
{"material": "F-43m BP(100) on I4/mcm SrS₂(001)", "family": "junctions of semiconductors and insulators", "design": {"substrate": "SrS2", "film": "BP", "fit": 1}, "method": "One abrupt interface between two stoichiometric slabs in vacuum, at 0 K, with the film strained to the substrate. Indices are on the axes of each space group's standard setting. Each crystal was relaxed beforehand in r²SCAN+rVV10 in VASP. The learned potential PET-MAD ranked its faces and endings, and with D3 chose the arrangement, and but for magnetic metals and some other magnets set the film's thinning and inner displacements and each slab's far face, which DFT holds as they are. r²SCAN+rVV10 in our DFT code (PAW, 480 eV, dipole correction) relaxed up to 6 Å on each side of the interface, and the same atoms of each slab alone, for up to three pairs of endings. The values are those of the pair with the highest work of separation less the cost of its two cuts, which is the potential's less what the bare slabs gain in DFT. Band edges are those of the unstrained bulk crystals in HSE06, plus any spin–orbit shift from r²SCAN in VASP, lined up by the atoms' potentials in each slab's middle, and followed to the interface along any field there.", "check_against_measurements": {"summary": "The valence offsets were compared with published measurements on 103 pairs, whatever face was measured, and the conduction offsets on 40, many of them derived from measured gaps. They were 0.91 and 0.93 eV off (root mean square). Half of the valence offsets were within 0.38 eV, but 19 missed by over 1 eV, and the worst by 3.9 eV. Sorted afterwards, those with a face that is said to be made neutral by a partly filled plane, or with a warning of a field, did no better than predicting no change, and those with a gap of over 6 eV were about 1.2 eV off. The work and the dipole are unchecked. About a fifth of the library was added after this comparison: most of its magnets, ordered alloys and semimetals, every crystal of over 24 atoms, and those with Pr, Nd or a noble gas.", "properties": {"valence offset": {"bar": "missed, with a mean error in a change of 0.92 eV, against a bar of 0.35 and 1.76 for predicting no change", "least_change_taken_as_resolved": "0.95 eV"}, "conduction offset": {"bar": "missed, with a mean error in a change of 0.70 eV, against a bar of 0.35 and 1.42 for predicting no change", "least_change_taken_as_resolved": "0.95 eV"}}}, "known_limit": "Our DFT code often warns that a k-mesh, which is shifted off Γ, lacks the crystal's symmetry. For 107 bulk crystals with that warning, the HSE06 gaps were within 0.1 eV of VASP's. Its effect on the slabs is untested.", "warnings": ["Nothing tests how far the two crystals would react in time, or whether this interface could be grown. Other faces, endings or oxygen contents can give very different values."], "caution": "Some of these results are doubtful; see the notes after them.", "substrate": {"formula": "SrS2", "space_group": "I4/mcm", "lattice_lengths_A": [6.103, 6.103, 7.635], "face": "(001)", "cells_in_the_ending": 1, "outer_planes_before_relaxing": "S₂, Sr₂ at 1.9 Å (the cut goes through a plane of S₄, and leaves it partly filled, with S₂)", "on_the_relaxed_bare_face": "each element's outermost atom lies at a depth of 0.0 Å for S and 1.6 Å for Sr", "hse06_gap_eV": 2.38, "r2scan_rvv10_gap_without_spin_orbit_coupling_eV": 1.68, "spin_orbit_coupling_included": true, "bare_ionisation_energy_eV": 6.42, "bare_electron_affinity_eV": 4.05}, "film": {"formula": "BP", "space_group": "F-43m", "lattice_lengths_A": [4.527, 4.527, 4.527], "face": "(100)", "cells_in_the_ending": 2, "outer_planes_before_relaxing": "P, B₂ at 1.1 Å, P₂ at 2.3 Å", "on_the_relaxed_bare_face": "each element's outermost atom lies at a depth of 0.0 Å for P and 1.4 Å for B", "note": "The lattice lengths are the unstrained crystal's, and the bare levels the strained film's.", "hse06_gap_eV": 1.95, "r2scan_rvv10_gap_without_spin_orbit_coupling_eV": 1.38, "spin_orbit_coupling_included": false, "bare_ionisation_energy_eV": 5.81, "bare_electron_affinity_eV": 3.86}, "fit": "4 cells of BP(100) on 1 of SrS₂(001), with [01-1] along [010], in 37.2 Å² and 110 atoms; the film is strained by −4.7% and −4.7% in the plane and +2.5% along its normal", "values": {"valence_offset_eV": 0.86, "conduction_offset_eV": 0.43, "work_of_separation_J_per_m2": 3.47, "shortest_distance_across_A": 1.9, "interface_dipole_eV": 0.25, "alignment": "staggered (type II), with the lower conduction edge in SrS₂ and the higher valence edge in BP"}, "standard_errors": {}, "definitions": {"valence_offset_eV": "The film's valence edge less the substrate's.", "conduction_offset_eV": "The film's conduction edge less the substrate's.", "work_of_separation_J_per_m2": "The energy to part the interface into two relaxed slabs, with the film still strained.", "shortest_distance_across_A": "The shortest distance between an atom of the substrate and one of the film.", "interface_dipole_eV": "How far joining raises the film's levels against the substrate's, from where a common vacuum level puts them."}, "search": ["the learned potential PET-MAD, with D3's dispersion, relaxed 32 placings of 2 pairs of endings, and has a work of separation of 2.98 J/m² for this one", "SrS₂ ends, before relaxing and in one cell of its face, in S₂, Sr₂ at 1.9 Å (the cut goes through a plane of S₄, and leaves it partly filled, with S₂)", "BP(100) is made neutral by a partly filled outer plane, and ends, before relaxing and in 2 cells of its face, in P, B₂ at 1.1 Å, P₂ at 2.3 Å"], "other_endings": ["in the same DFT with BP ending in B, P₂ at 1.1 Å, B₂ at 2.3 Å, which ranks 0.90 J/m² behind: valence offset +0.36 eV, conduction offset −0.06 eV, dipole −0.32 eV and work of separation 2.13 J/m², with a bare ionisation energy of 5.74 eV for BP and B–S nearest across (its joined cell's furthest atom, of S, moved 3.34 Å; less sure, for next to no gap in the joined cell, states deep in a bare slab's gap, a rearranged joined cell, a rearranged bare slab and the start of a reaction or of mixing)"], "bonding": "shortest distance across 1.90 Å (B–S, the film's atom first); contacts within 1.17 times their covalent radii and 0.7 Å of both atoms' shortest: B–S 10.7 per nm² at 1.90 Å, P–Sr 10.7 per nm² at 3.03 Å", "structure": {"cell_A": [[6.103, 0.0, 0.0], [0.0, 6.103, 0.0], [0.0, 0.0, 56.0]], "symbols": "S S Sr Sr S S S S Sr Sr S S S S Sr Sr S S S S Sr Sr S S S S Sr Sr S S P B B P P B B P P B B P P B B P P B B P P B B P P B B P P B B P P B B P P B B P P B B P P B B P P B B P P B B P P B B P P B B P P B B P P B B P P B B P P B B P", "substrate_atoms": 30, "positions_from_the_learned_potential_A": [[2.32, 0.74, 6.74], [3.79, 5.36, 6.74], [0.0, 6.1, 8.36], [3.06, 3.05, 8.36], [5.36, 3.8, 10.22], [0.74, 2.31, 10.21], [2.3, 5.36, 10.32], [3.8, 0.74, 10.32], [3.05, 3.05, 12.18], [0.0, 0.0, 12.18], [2.31, 0.74, 14.09], [3.79, 5.36, 14.09], [5.36, 2.31, 14.09], [0.74, 3.79, 14.09], [0.0, 0.0, 16.0], [3.05, 3.05, 16.0], [5.36, 3.79, 17.91], [0.74, 2.31, 17.91], [2.31, 5.36, 17.91], [3.79, 0.74, 17.91], [3.05, 3.05, 19.82], [0.0, 0.0, 19.82], [2.31, 0.75, 21.75], [3.8, 5.36, 21.75], [5.35, 2.3, 21.79], [0.75, 3.8, 21.79], [0.0, 0.0, 23.61], [3.05, 3.05, 23.61], [1.53, 4.59, 25.85], [4.57, 1.53, 25.85], [1.52, 4.58, 49.26], [2.57, 4.58, 47.74], [3.53, 1.53, 47.74], [3.05, 0.0, 46.72], [6.1, 0.0, 46.72], [1.52, 3.0, 45.53], [1.52, 0.05, 45.54], [1.52, 4.58, 44.41], [1.52, 1.53, 44.35], [3.05, 4.58, 43.22], [3.05, 1.53, 43.22], [3.05, 0.0, 42.06], [6.1, 0.0, 42.06], [4.57, 0.0, 40.9], [1.52, 0.0, 40.9], [1.52, 4.58, 39.74], [1.52, 1.53, 39.74], [6.1, 1.53, 38.58], [3.05, 1.53, 38.58], [3.05, 0.0, 37.42], [6.1, 0.0, 37.42], [1.52, 3.06, 36.26], [1.52, 0.0, 36.26], [1.52, 4.58, 35.1], [1.52, 1.53, 35.1], [3.05, 4.58, 33.94], [3.05, 1.53, 33.94], [3.05, 0.0, 32.78], [6.1, 0.0, 32.78], [1.52, 3.06, 31.62], [1.52, 0.0, 31.63], [1.52, 4.58, 30.46], [1.52, 1.53, 30.47], [0.0, 1.53, 29.31], [6.09, 4.58, 29.31], [3.05, 0.01, 28.16], [6.1, 0.0, 28.15], [1.52, 3.06, 26.98], [1.53, 0.01, 26.98], [1.52, 1.54, 25.8], [4.58, 1.52, 49.26], [5.62, 1.53, 47.74], [0.48, 4.58, 47.74], [6.1, 3.05, 46.72], [3.05, 3.05, 46.72], [4.57, 6.06, 45.53], [4.57, 3.1, 45.54], [4.57, 1.53, 44.41], [4.57, 4.58, 44.35], [6.1, 1.53, 43.22], [6.1, 4.58, 43.22], [6.1, 3.06, 42.06], [3.05, 3.06, 42.06], [1.52, 3.06, 40.9], [4.57, 3.06, 40.9], [4.57, 1.53, 39.74], [4.57, 4.58, 39.74], [3.05, 4.58, 38.58], [6.1, 4.58, 38.58], [6.1, 3.06, 37.42], [3.05, 3.06, 37.42], [4.57, 0.0, 36.26], [4.57, 3.06, 36.26], [4.57, 1.53, 35.1], [4.57, 4.58, 35.1], [6.1, 1.53, 33.94], [6.1, 4.58, 33.94], [6.1, 3.06, 32.78], [3.05, 3.06, 32.78], [4.57, 0.01, 31.62], [4.57, 3.06, 31.63], [4.57, 1.53, 30.46], [4.57, 4.58, 30.47], [3.05, 4.58, 29.31], [3.04, 1.53, 29.31], [6.1, 3.06, 28.16], [3.05, 3.06, 28.15], [4.56, 6.1, 26.98], [4.59, 3.06, 26.98], [4.58, 4.58, 25.79]], "relaxed_positions_A": [[2.32, 0.74, 6.74], [3.79, 5.36, 6.74], [0.0, 6.1, 8.36], [3.06, 3.05, 8.36], [5.36, 3.8, 10.22], [0.74, 2.31, 10.21], [2.3, 5.36, 10.32], [3.8, 0.74, 10.32], [3.05, 3.05, 12.18], [0.0, 0.0, 12.18], [2.31, 0.74, 14.09], [3.79, 5.36, 14.09], [5.36, 2.31, 14.09], [0.74, 3.79, 14.09], [0.0, 0.0, 16.0], [3.05, 3.05, 16.0], [5.36, 3.79, 17.91], [0.74, 2.31, 17.91], [2.31, 5.36, 17.91], [3.79, 0.74, 17.91], [3.05, 3.05, 19.82], [0.0, 0.0, 19.82], [2.3, 0.75, 21.72], [3.8, 5.36, 21.72], [5.35, 2.31, 21.74], [0.75, 3.8, 21.74], [-0.0, 0.0, 23.64], [3.05, 3.05, 23.64], [1.53, 4.59, 25.83], [4.57, 1.52, 25.83], [1.53, 4.57, 49.24], [2.57, 4.58, 47.71], [3.53, 1.53, 47.72], [3.05, 0.0, 46.69], [6.1, 0.0, 46.69], [1.53, 3.0, 45.51], [1.53, 0.05, 45.51], [1.52, 4.58, 44.38], [1.52, 1.53, 44.33], [3.05, 4.58, 43.2], [3.05, 1.53, 43.2], [3.05, 0.0, 42.04], [6.1, 0.0, 42.04], [4.57, 0.0, 40.88], [1.52, 0.0, 40.88], [1.52, 4.58, 39.72], [1.52, 1.53, 39.72], [6.1, 1.53, 38.56], [3.05, 1.53, 38.56], [3.05, 0.0, 37.4], [6.1, 0.0, 37.4], [1.52, 3.06, 36.24], [1.52, 0.0, 36.24], [1.52, 4.58, 35.08], [1.52, 1.53, 35.08], [3.05, 4.58, 33.92], [3.05, 1.53, 33.92], [3.05, 0.0, 32.76], [6.1, 0.0, 32.76], [1.52, 3.06, 31.6], [1.52, 0.0, 31.6], [1.52, 4.58, 30.44], [1.52, 1.53, 30.45], [0.0, 1.53, 29.29], [6.09, 4.58, 29.29], [3.05, 0.0, 28.14], [6.1, 0.0, 28.13], [1.51, 3.05, 26.95], [1.53, 0.01, 26.95], [1.52, 1.54, 25.77], [4.58, 1.52, 49.24], [5.62, 1.53, 47.71], [0.48, 4.58, 47.72], [6.1, 3.05, 46.69], [3.05, 3.05, 46.69], [4.58, 6.06, 45.51], [4.58, 3.1, 45.51], [4.58, 1.53, 44.38], [4.57, 4.58, 44.33], [6.1, 1.53, 43.2], [6.1, 4.58, 43.2], [6.1, 3.06, 42.04], [3.05, 3.06, 42.04], [1.52, 3.06, 40.88], [4.57, 3.06, 40.88], [4.57, 1.53, 39.72], [4.57, 4.58, 39.72], [3.05, 4.58, 38.56], [6.1, 4.58, 38.56], [6.1, 3.06, 37.4], [3.05, 3.06, 37.4], [4.57, 0.0, 36.24], [4.57, 3.06, 36.24], [4.57, 1.53, 35.08], [4.57, 4.58, 35.08], [6.1, 1.53, 33.92], [6.1, 4.58, 33.92], [6.1, 3.06, 32.76], [3.05, 3.06, 32.76], [4.57, 0.01, 31.6], [4.58, 3.05, 31.6], [4.58, 1.53, 30.45], [4.57, 4.58, 30.45], [3.05, 4.58, 29.29], [3.04, 1.53, 29.29], [6.1, 3.06, 28.14], [3.05, 3.05, 28.13], [4.56, 6.1, 26.95], [4.59, 3.06, 26.95], [4.58, 4.58, 25.77]], "largest_force_eV_per_A": 0.035}, "notes_on_the_results": {"warnings": ["SrS₂'s bare levels, and so the dipole, are those of its partly filled plane, and may be far from a real surface's. So may the line-up, where the crystals hardly bond.", "In the slab of BP, the elements' potentials have shifted from the bulk's by amounts that differ by 0.26 eV, and their mean places its edges.", "Alone, the slab of BP has states deep in its gap, as a face that isn't fully reconstructed does. Its bare levels, the dipole and the work may therefore be far from a real surface's, and so may the line-up where the crystals hardly bond.", "The joined cell has next to no gap in r²SCAN, so the offsets depend on how the states there are filled.", "The crystals have begun to react or mix, and the values include that. These atoms have lost at least half of their shortest bonds to their own crystal, and are bonded to the other: 2 S of SrS₂ (from S to B)."]}, "run_times": ["structure search with the learned potential PET-MAD and D3 (110 atoms): 305 s on 16 vCPUs (AMD EPYC).", "r²SCAN+rVV10 potentials and edges of a bulk crystal in our DFT code, 2 runs (2 to 6 atoms): 5 to 6 s each on 16 vCPUs (AMD EPYC, Intel Xeon).", "HSE06 band edges of a bulk crystal in our DFT code, 2 runs (2 to 6 atoms): 7 to 10 s each on 16 vCPUs (AMD EPYC, Intel Xeon).", "r²SCAN+rVV10 relaxation of a slab in our DFT code, 5 runs (30 to 110 atoms): 44 to 274 s each on 16 vCPUs (AMD EPYC, Intel Xeon).", "r²SCAN+rVV10 single point of a slab in our DFT code, 5 runs (30 to 110 atoms): 12 to 210 s each on 16 vCPUs (AMD EPYC, Intel Xeon)."]}